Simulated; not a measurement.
{"material": "R-3c Al₂O₃(0001) on R-3c IrF₃(0001)", "family": "junctions of semiconductors and insulators", "design": {"substrate": "IrF3", "film": "Al2O3", "fit": 1}, "method": "One abrupt interface between two stoichiometric slabs in vacuum, at 0 K, with the film strained to the substrate. Indices are on the axes of each space group's standard setting. Each crystal was relaxed beforehand in r²SCAN+rVV10 in VASP. The learned potential PET-MAD ranked its faces and endings, and with D3 chose the arrangement, and but for magnetic metals and some other magnets set the film's thinning and inner displacements and each slab's far face, which DFT holds as they are. r²SCAN+rVV10 in our DFT code (PAW, 480 eV, dipole correction) relaxed up to 6 Å on each side of the interface, and the same atoms of each slab alone, for up to three pairs of endings. The values are those of the pair with the highest work of separation less the cost of its two cuts, which is the potential's less what the bare slabs gain in DFT. Band edges are those of the unstrained bulk crystals in HSE06, plus any spin–orbit shift from r²SCAN in VASP, lined up by the atoms' potentials in each slab's middle, and followed to the interface along any field there.", "check_against_measurements": {"summary": "The valence offsets were compared with published measurements on 103 pairs, whatever face was measured, and the conduction offsets on 40, many of them derived from measured gaps. They were 0.91 and 0.93 eV off (root mean square). Half of the valence offsets were within 0.38 eV, but 19 missed by over 1 eV, and the worst by 3.9 eV. Sorted afterwards, those with a face that is said to be made neutral by a partly filled plane, or with a warning of a field, did no better than predicting no change, and those with a gap of over 6 eV were about 1.2 eV off. The work and the dipole are unchecked. About a fifth of the library was added after this comparison: most of its magnets, ordered alloys and semimetals, every crystal of over 24 atoms, and those with Pr, Nd or a noble gas.", "properties": {"valence offset": {"bar": "missed, with a mean error in a change of 0.92 eV, against a bar of 0.35 and 1.76 for predicting no change", "least_change_taken_as_resolved": "0.95 eV"}, "conduction offset": {"bar": "missed, with a mean error in a change of 0.70 eV, against a bar of 0.35 and 1.42 for predicting no change", "least_change_taken_as_resolved": "0.95 eV"}}}, "known_limit": "Our DFT code often warns that a k-mesh, which is shifted off Γ, lacks the crystal's symmetry. For 107 bulk crystals with that warning, the HSE06 gaps were within 0.1 eV of VASP's. Its effect on the slabs is untested.", "warnings": ["Nothing tests how far the two crystals would react in time, or whether this interface could be grown. Other faces, endings or oxygen contents can give very different values."], "caution": "Some of these results are doubtful; see the notes after them.", "substrate": {"formula": "IrF3", "space_group": "R-3c", "lattice_lengths_A": [4.888, 4.888, 13.604], "face": "(0001)", "cells_in_the_ending": 2, "outer_planes_before_relaxing": "Ir, F₆ at 1.1 Å, Ir₂ at 2.3 Å", "on_the_relaxed_bare_face": "each element's outermost atom lies at a depth of 0.0 Å for F and 1.0 Å for Ir", "hse06_gap_eV": 3.23, "r2scan_rvv10_gap_without_spin_orbit_coupling_eV": 1.74, "spin_orbit_coupling_included": true, "bare_ionisation_energy_eV": 8.09, "bare_electron_affinity_eV": 4.86}, "film": {"formula": "Al2O3", "space_group": "R-3c", "lattice_lengths_A": [4.749, 4.749, 12.952], "face": "(0001)", "cells_in_the_ending": 1, "outer_planes_before_relaxing": "Al, O₃ at 0.8 Å, Al at 1.7 Å, Al at 2.2 Å", "on_the_relaxed_bare_face": "each element's outermost atom lies at a depth of 0.0 Å for Al and 0.1 Å for O", "note": "The lattice lengths are the unstrained crystal's, and the bare levels the strained film's.", "hse06_gap_eV": 8.2, "r2scan_rvv10_gap_without_spin_orbit_coupling_eV": 7.18, "spin_orbit_coupling_included": false, "bare_ionisation_energy_eV": 8.19, "bare_electron_affinity_eV": -0.01}, "fit": "2 cells of Al₂O₃(0001) on 2 of IrF₃(0001), with [1-210] along [1-210], in 41.4 Å² and 144 atoms; the film is strained by +2.9% and +2.9% in the plane and −1.3% along its normal", "values": {"valence_offset_eV": -1.06, "conduction_offset_eV": 3.91, "work_of_separation_J_per_m2": 2.67, "shortest_distance_across_A": 1.84, "interface_dipole_eV": -0.96, "alignment": "straddling (type I), with the lower conduction edge in IrF₃ and the higher valence edge in IrF₃"}, "standard_errors": {}, "definitions": {"valence_offset_eV": "The film's valence edge less the substrate's.", "conduction_offset_eV": "The film's conduction edge less the substrate's.", "work_of_separation_J_per_m2": "The energy to part the interface into two relaxed slabs, with the film still strained.", "shortest_distance_across_A": "The shortest distance between an atom of the substrate and one of the film.", "interface_dipole_eV": "How far joining raises the film's levels against the substrate's, from where a common vacuum level puts them."}, "search": ["the learned potential PET-MAD, with D3's dispersion, relaxed 64 placings of 2 pairs of endings, and has a work of separation of 2.57 J/m² for this one", "IrF₃(0001) is made neutral by a partly filled outer plane, and ends, before relaxing and in 2 cells of its face, in Ir, F₆ at 1.1 Å, Ir₂ at 2.3 Å", "Al₂O₃ ends, before relaxing and in one cell of its face, in Al, O₃ at 0.8 Å, Al at 1.7 Å, Al at 2.2 Å"], "other_endings": ["in the same DFT with IrF₃ ending in F, Ir at 1.1 Å, F₅ at 2.3 Å, which ranks 0.19 J/m² behind: valence offset −2.02 eV, conduction offset +2.94 eV, dipole −1.93 eV and work of separation 2.54 J/m², with a bare ionisation energy of 8.10 eV for IrF₃ and Al–F nearest across (its joined cell's furthest atom, of F, moved 2.20 Å; less sure, for states deep in a bare slab's gap, a rearranged joined cell and a rearranged bare slab)"], "bonding": "shortest distance across 1.84 Å (Al–F, the film's atom first); contacts within 1.17 times their covalent radii and 0.7 Å of both atoms' shortest: Al–F 9.7 per nm² at 1.84–2.05 Å, O–Ir 7.2 per nm² at 1.99–2.01 Å, Al–Ir 2.4 per nm² at 2.68 Å", "structure": {"cell_A": [[4.888, 0.0, 0.0], [0.0, 8.467, 0.0], [0.0, 0.0, 48.0]], "symbols": "Ir F F F F F F Ir Ir F F F F F F Ir Ir F F F F F F Ir Ir F F F F F F Ir Ir F F F F F F Ir Ir F F F F F F Ir Ir F F F F F F Ir Ir F F F F F F Ir Al O O O Al Al O O O Al Al O O O Al Al O O O Al Al O O O Al Al O O O Al Al O O O Al Al O O O Al Al O O O Al Al O O O Al Al O O O Al Al O O O Al Al O O O Al Al O O O Al Al O O O Al Al O O O Al", "substrate_atoms": 64, "positions_from_the_learned_potential_A": [[4.75, 4.93, 7.38], [0.98, 1.35, 7.74], [1.52, 3.82, 7.5], [3.89, 3.09, 7.14], [3.04, 5.85, 7.22], [3.09, 8.4, 7.56], [0.72, 6.73, 7.56], [0.24, 2.78, 8.69], [2.38, 7.05, 8.66], [4.16, 4.16, 9.99], [4.11, 1.48, 9.82], [1.69, 2.68, 10.03], [1.69, 8.41, 9.95], [1.61, 5.57, 9.87], [4.06, 7.1, 9.79], [2.47, 4.21, 11.07], [4.89, 0.01, 11.02], [3.23, 8.42, 12.2], [3.31, 2.82, 12.2], [0.79, 1.45, 12.2], [0.79, 4.19, 12.2], [0.87, 7.06, 12.2], [3.23, 5.69, 12.2], [2.44, 1.41, 13.33], [4.89, 5.64, 13.33], [1.65, 2.87, 14.46], [1.58, 0.0, 14.46], [4.1, 1.37, 14.46], [4.1, 7.1, 14.46], [4.02, 4.23, 14.46], [1.65, 5.6, 14.46], [4.89, 2.82, 15.6], [2.44, 7.06, 15.6], [0.79, 7.01, 16.73], [0.87, 1.41, 16.73], [3.23, 0.04, 16.73], [3.23, 2.78, 16.73], [3.31, 5.64, 16.73], [0.79, 4.28, 16.73], [4.89, 0.0, 17.86], [2.44, 4.23, 17.86], [4.09, 1.45, 19.01], [4.05, 7.07, 19.04], [1.66, 8.42, 19.0], [1.65, 5.68, 19.02], [1.58, 2.81, 19.0], [4.09, 4.22, 19.03], [2.44, 1.4, 20.16], [0.02, 5.66, 20.19], [3.23, 5.65, 21.33], [3.35, 0.02, 21.32], [0.84, 7.14, 21.31], [0.76, 1.32, 21.29], [0.87, 4.18, 21.28], [3.21, 2.87, 21.29], [2.48, 7.12, 22.47], [4.85, 2.78, 22.41], [1.76, 0.13, 23.65], [1.44, 5.75, 23.59], [4.13, 6.91, 23.69], [4.18, 4.33, 23.51], [3.88, 1.49, 23.66], [1.66, 2.7, 23.53], [2.44, 4.26, 24.58], [0.07, 5.71, 40.86], [4.14, 4.22, 40.73], [4.07, 7.17, 40.73], [1.78, 5.76, 40.73], [2.52, 4.3, 39.9], [2.52, 7.13, 39.62], [3.26, 2.99, 38.62], [1.0, 4.31, 38.62], [3.28, 5.61, 38.62], [0.07, 5.71, 37.76], [2.52, 4.3, 37.29], [4.22, 7.01, 36.47], [1.56, 5.71, 36.47], [4.22, 4.42, 36.47], [2.52, 7.13, 35.66], [0.07, 5.72, 35.14], [3.26, 5.83, 34.34], [1.03, 7.13, 34.33], [0.82, 4.19, 34.33], [2.52, 4.3, 33.53], [0.07, 2.89, 33.01], [1.77, 5.6, 32.2], [4.01, 4.3, 32.2], [1.77, 3.01, 32.2], [0.07, 5.72, 31.39], [2.52, 4.31, 30.88], [0.82, 4.42, 30.07], [3.47, 5.71, 30.07], [0.82, 7.01, 30.07], [2.52, 7.14, 29.26], [0.07, 5.74, 28.74], [4.23, 4.19, 27.93], [3.99, 7.1, 27.93], [1.78, 5.8, 27.97], [2.55, 4.3, 27.24], [0.09, 2.84, 26.6], [3.24, 2.9, 25.8], [0.83, 4.37, 25.74], [3.26, 5.61, 25.83], [0.0, 5.95, 25.04], [2.52, 1.48, 40.86], [1.7, 8.45, 40.73], [1.63, 2.94, 40.73], [4.22, 1.52, 40.73], [0.07, 0.07, 39.9], [0.07, 2.89, 39.62], [0.82, 7.22, 38.62], [3.45, 0.08, 38.62], [0.84, 1.38, 38.62], [2.52, 1.48, 37.76], [0.07, 0.07, 37.29], [1.77, 2.77, 36.47], [4.01, 1.48, 36.47], [1.77, 0.19, 36.47], [0.07, 2.89, 35.66], [2.52, 1.48, 35.14], [0.82, 1.6, 34.34], [3.47, 2.89, 34.33], [3.26, 8.42, 34.33], [0.07, 0.07, 33.53], [2.52, 7.13, 33.01], [4.22, 1.36, 32.2], [1.56, 0.07, 32.2], [4.22, 7.25, 32.2], [2.52, 1.48, 31.39], [0.07, 0.07, 30.88], [3.26, 0.19, 30.07], [1.03, 1.48, 30.07], [3.26, 2.77, 30.07], [0.07, 2.88, 29.25], [2.52, 1.45, 28.71], [1.74, 8.41, 27.97], [1.57, 2.93, 27.95], [4.22, 1.62, 27.9], [0.07, 0.09, 26.86], [2.48, 7.17, 26.69], [0.88, 7.18, 25.88], [3.39, 0.01, 25.86], [0.9, 1.45, 25.82], [2.5, 1.24, 24.96]], "relaxed_positions_A": [[4.75, 4.93, 7.38], [0.98, 1.35, 7.74], [1.52, 3.82, 7.5], [3.89, 3.09, 7.14], [3.04, 5.85, 7.22], [3.09, 8.4, 7.56], [0.72, 6.73, 7.56], [0.24, 2.78, 8.69], [2.38, 7.05, 8.66], [4.16, 4.16, 9.99], [4.11, 1.48, 9.82], [1.69, 2.68, 10.03], [1.69, 8.41, 9.95], [1.61, 5.57, 9.87], [4.06, 7.1, 9.79], [2.47, 4.21, 11.07], [4.89, 0.01, 11.02], [3.23, 8.42, 12.2], [3.31, 2.82, 12.2], [0.79, 1.45, 12.2], [0.79, 4.19, 12.2], [0.87, 7.06, 12.2], [3.23, 5.69, 12.2], [2.44, 1.41, 13.33], [4.89, 5.64, 13.33], [1.65, 2.87, 14.46], [1.58, 0.0, 14.46], [4.1, 1.37, 14.46], [4.1, 7.1, 14.46], [4.02, 4.23, 14.46], [1.65, 5.6, 14.46], [4.89, 2.82, 15.6], [2.44, 7.06, 15.6], [0.79, 7.01, 16.73], [0.87, 1.41, 16.73], [3.23, 0.04, 16.73], [3.23, 2.78, 16.73], [3.31, 5.64, 16.73], [0.79, 4.28, 16.73], [4.89, 0.0, 17.86], [2.44, 4.23, 17.86], [4.09, 1.46, 18.99], [4.03, 7.06, 19.02], [1.66, 8.41, 18.98], [1.65, 5.68, 19.01], [1.57, 2.8, 18.98], [4.1, 4.21, 19.01], [2.43, 1.4, 20.12], [0.01, 5.66, 20.15], [3.21, 5.64, 21.26], [3.36, 0.01, 21.25], [0.82, 7.16, 21.26], [0.76, 1.31, 21.23], [0.88, 4.19, 21.23], [3.2, 2.88, 21.23], [2.47, 7.12, 22.41], [4.85, 2.78, 22.34], [1.75, 0.14, 23.56], [1.42, 5.76, 23.5], [4.12, 6.91, 23.59], [4.17, 4.33, 23.42], [3.87, 1.47, 23.54], [1.66, 2.69, 23.44], [2.43, 4.27, 24.49], [0.07, 5.73, 40.77], [4.14, 4.23, 40.64], [4.07, 7.19, 40.64], [1.78, 5.77, 40.64], [2.52, 4.32, 39.81], [2.52, 7.14, 39.53], [3.27, 3.0, 38.53], [1.0, 4.33, 38.53], [3.29, 5.63, 38.53], [0.08, 5.73, 37.67], [2.52, 4.32, 37.2], [4.22, 7.02, 36.37], [1.57, 5.73, 36.38], [4.22, 4.44, 36.38], [2.52, 7.14, 35.57], [0.08, 5.73, 35.05], [3.27, 5.85, 34.25], [1.03, 7.14, 34.24], [0.82, 4.2, 34.24], [2.52, 4.32, 33.44], [0.08, 2.91, 32.92], [1.78, 5.61, 32.11], [4.01, 4.32, 32.11], [1.78, 3.03, 32.11], [0.08, 5.73, 31.3], [2.52, 4.32, 30.79], [0.82, 4.44, 29.98], [3.48, 5.73, 29.98], [0.82, 7.02, 29.98], [2.52, 7.16, 29.19], [0.07, 5.76, 28.67], [4.23, 4.2, 27.84], [3.99, 7.12, 27.83], [1.78, 5.82, 27.88], [2.55, 4.32, 27.17], [0.09, 2.86, 26.51], [3.25, 2.89, 25.68], [0.81, 4.39, 25.63], [3.25, 5.61, 25.74], [-0.01, 5.97, 24.97], [2.52, 1.5, 40.77], [1.7, 8.47, 40.64], [1.63, 2.95, 40.64], [4.22, 1.54, 40.64], [0.07, 0.09, 39.81], [0.07, 2.91, 39.53], [0.82, 7.24, 38.53], [3.45, 0.1, 38.53], [0.84, 1.4, 38.53], [2.52, 1.5, 37.67], [0.08, 0.09, 37.2], [1.78, 2.79, 36.37], [4.01, 1.5, 36.38], [1.78, 0.21, 36.38], [0.08, 2.91, 35.57], [2.52, 1.5, 35.05], [0.82, 1.62, 34.25], [3.48, 2.91, 34.24], [3.26, 8.43, 34.24], [0.08, 0.09, 33.44], [2.52, 7.14, 32.92], [4.22, 1.38, 32.11], [1.57, 0.09, 32.11], [4.22, 7.26, 32.11], [2.52, 1.5, 31.3], [0.08, 0.09, 30.79], [3.27, 0.21, 29.98], [1.03, 1.5, 29.98], [3.26, 2.79, 29.98], [0.08, 2.9, 29.17], [2.52, 1.47, 28.63], [1.74, 8.42, 27.87], [1.57, 2.94, 27.85], [4.21, 1.63, 27.81], [0.07, 0.1, 26.78], [2.48, 7.18, 26.61], [0.88, 7.2, 25.78], [3.39, 0.01, 25.76], [0.89, 1.46, 25.72], [2.49, 1.25, 24.89]], "largest_force_eV_per_A": 0.055}, "notes_on_the_results": {"warnings": ["Alone, the slab of IrF₃ has states deep in its gap, as a face that isn't fully reconstructed does. Its bare levels, the dipole and the work may therefore be far from a real surface's, and so may the line-up where the crystals hardly bond.", "Alone, the slab of IrF₃ has rearranged, moving an atom of F by 1.7 Å. Its bare levels are that slab's, and the work is measured against it."]}, "run_times": ["structure search with the learned potential PET-MAD and D3 (144 atoms): 483 s on 16 vCPUs (AMD EPYC).", "r²SCAN+rVV10 potentials and edges of a bulk crystal in our DFT code, 2 runs (8 to 10 atoms): 5 to 8 s each on 16 vCPUs (AMD EPYC).", "HSE06 band edges of a bulk crystal in our DFT code, 2 runs (8 to 10 atoms): 9 to 20 s each on 16 vCPUs (AMD EPYC, Intel Xeon).", "r²SCAN+rVV10 relaxation of a slab in our DFT code, 5 runs (64 to 144 atoms): 56 to 411 s each on 16 vCPUs (AMD EPYC, Intel Xeon).", "r²SCAN+rVV10 single point of a slab in our DFT code, 5 runs (64 to 144 atoms): 30 to 128 s each on 16 vCPUs (AMD EPYC, Intel Xeon)."]}